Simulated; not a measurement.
{"material": "R3m Sb₂TeSe₂(0001) on I4/mmm Ca₂ZnN₂(001)", "family": "junctions of semiconductors and insulators", "design": {"substrate": "Ca2ZnN2", "film": "Sb2TeSe2", "fit": 1}, "method": "One abrupt interface between two stoichiometric slabs in vacuum, at 0 K, with the film strained to the substrate. Indices are on the axes of each space group's standard setting. Each crystal was relaxed beforehand in r²SCAN+rVV10 in VASP. The learned potential PET-MAD ranked its faces and endings, and with D3 chose the arrangement, and but for magnetic metals and some other magnets set the film's thinning and inner displacements and each slab's far face, which DFT holds as they are. r²SCAN+rVV10 in our DFT code (PAW, 480 eV, dipole correction) relaxed up to 6 Å on each side of the interface, and the same atoms of each slab alone, for up to three pairs of endings. The values are those of the pair with the highest work of separation less the cost of its two cuts, which is the potential's less what the bare slabs gain in DFT. Band edges are those of the unstrained bulk crystals in HSE06, plus any spin–orbit shift, lined up by the atoms' potentials in each slab's middle, and followed to the interface along any field there. The spin–orbit shifts of Sb₂TeSe₂ are HSE06's own, on that build. They're how far the whole zone's edges move, against the mean potential, when the coupling is turned on. The spin–orbit shifts of Ca₂ZnN₂ are from r²SCAN in VASP.", "check_against_measurements": {"summary": "The valence offsets were compared with published measurements on 103 pairs, whatever face was measured, and the conduction offsets on 40, many of them derived from measured gaps. They were 0.91 and 0.93 eV off (root mean square). Half of the valence offsets were within 0.38 eV, but 19 missed by over 1 eV, and the worst by 3.9 eV. Sorted afterwards, those with a face that is said to be made neutral by a partly filled plane, or with a warning of a field, did no better than predicting no change, and those with a gap of over 6 eV were about 1.2 eV off. The work and the dipole are unchecked. About a fifth of the library was added after this comparison: most of its magnets, ordered alloys and semimetals, every crystal of over 24 atoms, and those with Pr, Nd or a noble gas.", "properties": {"valence offset": {"bar": "missed, with a mean error in a change of 0.92 eV, against a bar of 0.35 and 1.76 for predicting no change", "least_change_taken_as_resolved": "0.95 eV"}, "conduction offset": {"bar": "missed, with a mean error in a change of 0.70 eV, against a bar of 0.35 and 1.42 for predicting no change", "least_change_taken_as_resolved": "0.95 eV"}}}, "known_limit": "Our DFT code often warns that a k-mesh, which is shifted off Γ, lacks the crystal's symmetry. For 107 bulk crystals with that warning, the HSE06 gaps were within 0.1 eV of VASP's. Its effect on the slabs is untested.", "warnings": ["Nothing tests how far the two crystals would react in time, or whether this interface could be grown. Other faces, endings or oxygen contents can give very different values."], "caution": "Some of these results are doubtful; see the notes after them.", "substrate": {"formula": "Ca2ZnN2", "space_group": "I4/mmm", "lattice_lengths_A": [3.563, 3.563, 12.53], "face": "(001)", "cells_in_the_ending": 1, "outer_planes_before_relaxing": "CaN, Zn at 2.0 Å", "on_the_relaxed_bare_face": "each element's outermost atom lies at a depth of 0.0 Å for Ca, 0.2 Å for N and 2.0 Å for Zn", "hse06_gap_eV": 1.6, "r2scan_rvv10_gap_without_spin_orbit_coupling_eV": 0.94, "spin_orbit_coupling_included": true, "bare_ionisation_energy_eV": 2.53, "bare_electron_affinity_eV": 0.93}, "film": {"formula": "Sb2TeSe2", "space_group": "R3m", "lattice_lengths_A": [4.113, 4.113, 29.757], "face": "(0001)", "cells_in_the_ending": 1, "outer_planes_before_relaxing": "Te, Sb at 1.8 Å", "on_the_relaxed_bare_face": "each element's outermost atom lies at a depth of 0.0 Å for Te, 1.7 Å for Sb and 3.5 Å for Se", "note": "The lattice lengths are the unstrained crystal's, and the bare levels the strained film's.", "hse06_gap_eV": 0.33, "r2scan_rvv10_gap_without_spin_orbit_coupling_eV": 0.57, "spin_orbit_coupling_included": true, "bare_ionisation_energy_eV": 4.97, "bare_electron_affinity_eV": 4.64}, "fit": "5 cells of Sb₂TeSe₂(0001) on 6 of Ca₂ZnN₂(001), with [10-10] along [010], in 76.2 Å² and 195 atoms; the film is strained by +4.0% and +0.0% in the plane and −1.9% along its normal", "values": {"valence_offset_eV": -0.4, "conduction_offset_eV": -1.67, "work_of_separation_J_per_m2": 0.58, "shortest_distance_across_A": 3.26, "interface_dipole_eV": 2.04, "alignment": "a broken gap (type III), with the lower conduction edge in Sb₂TeSe₂ and the higher valence edge in Ca₂ZnN₂"}, "standard_errors": {"valence_offset_eV": 0.2, "conduction_offset_eV": 0.2, "interface_dipole_eV": 0.2}, "definitions": {"valence_offset_eV": "The film's valence edge less the substrate's.", "conduction_offset_eV": "The film's conduction edge less the substrate's.", "work_of_separation_J_per_m2": "The energy to part the interface into two relaxed slabs, with the film still strained.", "shortest_distance_across_A": "The shortest distance between an atom of the substrate and one of the film.", "interface_dipole_eV": "How far joining raises the film's levels against the substrate's, from where a common vacuum level puts them.", "standard_errors": "Rough allowances for tied endings, a field in a slab, charge in r²SCAN's bands or a semimetal's gap on the k-mesh. They aren't statistical, and leave out the method's own error."}, "search": ["the learned potential PET-MAD, with D3's dispersion, relaxed 32 placings, and has a work of separation of 0.56 J/m² for this one", "Ca₂ZnN₂ ends, before relaxing and in one cell of its face, in CaN, Zn at 2.0 Å", "Sb₂TeSe₂ ends, before relaxing and in one cell of its face, in Te, Sb at 1.8 Å"], "other_endings": [], "bonding": "shortest distance across 3.26 Å (Te–Ca, the film's atom first); contacts within 1.17 times their covalent radii and 0.7 Å of both atoms' shortest: Te–Ca 7.9 per nm² at 3.26–3.60 Å", "structure": {"cell_A": [[-7.127, 0.0, 0.0], [-3.563, -10.69, 0.0], [0.0, 0.0, 67.2]], "symbols": "Ca N Zn N Ca Ca N Zn N Ca Ca N Zn N Ca Ca N Zn N Ca Ca N Zn N Ca Ca N Zn N Ca Ca N Zn N Ca Ca N Zn N Ca Ca N Zn N Ca Ca N Zn N Ca Ca N Zn N Ca Ca N Zn N Ca Ca N Zn N Ca Ca N Zn N Ca Ca N Zn N Ca Ca N Zn N Ca Ca N Zn N Ca Ca N Zn N Ca Ca N Zn N Ca Ca N Zn N Ca Ca N Zn N Ca Ca N Zn N Ca Ca N Zn N Ca Ca N Zn N Ca Se Sb Se Sb Te Se Sb Se Sb Te Se Sb Se Sb Te Se Sb Se Sb Te Se Sb Se Sb Te Se Sb Se Sb Te Se Sb Se Sb Te Se Sb Se Sb Te Se Sb Se Sb Te Se Sb Se Sb Te Se Sb Se Sb Te Se Sb Se Sb Te Se Sb Se Sb Te Se Sb Se Sb Te Se Sb Se Sb Te", "substrate_atoms": 120, "positions_from_the_learned_potential_A": [[-7.13, -7.12, 7.42], [-5.35, -5.34, 7.66], [-5.34, -5.34, 9.49], [-5.34, -5.35, 11.31], [-7.13, -7.13, 11.51], [-5.34, -5.34, 13.68], [-3.56, -3.56, 13.89], [-7.13, -7.13, 15.72], [-7.13, -7.13, 17.54], [-5.34, -5.34, 17.76], [-7.13, -7.13, 19.94], [-5.34, -5.34, 20.16], [-5.34, -5.34, 21.98], [-5.34, -5.34, 23.81], [-7.13, -7.13, 24.02], [-5.35, -5.34, 26.2], [-3.56, -3.56, 26.38], [-7.14, -7.14, 28.2], [-7.13, -7.16, 30.01], [-5.35, -5.37, 30.31], [-7.13, -3.56, 7.42], [-5.35, -1.78, 7.66], [-5.34, -1.78, 9.49], [-5.34, -1.78, 11.31], [-7.13, -3.56, 11.51], [-5.34, -1.78, 13.68], [-3.56, -0.0, 13.89], [-7.13, -3.56, 15.72], [-7.13, -3.56, 17.54], [-5.34, -1.78, 17.76], [-7.13, -3.56, 19.94], [-5.34, -1.78, 20.16], [-5.34, -1.78, 21.98], [-5.34, -1.78, 23.81], [-7.13, -3.56, 24.02], [-5.35, -1.78, 26.2], [-7.13, -10.69, 26.38], [-7.14, -3.57, 28.2], [-7.13, -3.59, 30.01], [-5.35, -1.82, 30.32], [-3.56, -7.12, 7.42], [-1.78, -5.34, 7.66], [-8.91, -5.34, 9.49], [-8.91, -5.35, 11.31], [-3.56, -7.13, 11.51], [-8.91, -5.34, 13.68], [-7.13, -3.56, 13.89], [-3.56, -7.13, 15.72], [-3.56, -7.13, 17.54], [-8.91, -5.34, 17.76], [-3.56, -7.13, 19.94], [-1.78, -5.34, 20.16], [-1.78, -5.34, 21.98], [-8.91, -5.34, 23.81], [-3.56, -7.13, 24.02], [-1.78, -5.35, 26.2], [-7.13, -3.56, 26.38], [-3.55, -7.14, 28.2], [-3.56, -7.15, 30.01], [-8.91, -5.37, 30.4], [-3.56, -3.56, 7.42], [-1.78, -1.78, 7.66], [-1.78, -1.78, 9.49], [-1.78, -1.78, 11.31], [-3.56, -3.56, 11.51], [-1.78, -1.78, 13.68], [-0.0, -0.0, 13.89], [-3.56, -3.56, 15.72], [-3.56, -3.56, 17.54], [-1.78, -1.78, 17.76], [-3.56, -3.56, 19.94], [-1.78, -1.78, 20.16], [-1.78, -1.78, 21.98], [-1.78, -1.78, 23.81], [-3.56, -3.56, 24.02], [-1.78, -1.78, 26.2], [-3.56, -10.69, 26.38], [-3.55, -3.57, 28.2], [-3.57, -3.59, 30.01], [-1.78, -1.8, 30.39], [-7.13, -10.69, 7.42], [-5.35, -8.91, 7.66], [-5.34, -8.91, 9.49], [-5.34, -8.91, 11.31], [-3.56, -0.0, 11.51], [-5.34, -8.91, 13.68], [-3.56, -7.13, 13.89], [-3.56, 0.0, 15.72], [-7.13, -10.69, 17.54], [-5.34, -8.91, 17.76], [-3.56, 0.0, 19.94], [-5.34, -8.91, 20.16], [-5.34, -8.91, 21.98], [-5.34, -8.91, 23.81], [-7.13, -10.69, 24.02], [-5.35, -8.91, 26.2], [-3.56, -7.12, 26.38], [-3.56, -0.01, 28.2], [-3.56, -0.03, 30.01], [-5.34, -8.93, 30.34], [-10.69, -10.69, 7.42], [-8.91, -8.91, 7.66], [-8.91, -8.91, 9.49], [-8.91, -8.91, 11.31], [-7.13, -0.0, 11.51], [-8.91, -8.91, 13.68], [-7.13, -7.13, 13.89], [-7.13, 0.0, 15.72], [-10.69, -10.69, 17.54], [-8.91, -8.91, 17.76], [-7.13, 0.0, 19.94], [-8.91, -8.91, 20.16], [-8.91, -8.91, 21.98], [-8.91, -8.91, 23.81], [-10.69, -10.69, 24.02], [-8.91, -8.91, 26.2], [-7.13, -7.12, 26.38], [-0.0, -0.01, 28.2], [-7.13, -0.03, 30.01], [-8.91, -8.94, 30.36], [-3.1, -1.35, 59.78], [-4.29, -3.49, 58.33], [-1.86, -3.48, 56.53], [-3.01, -1.35, 54.72], [-0.61, -1.34, 52.98], [-1.87, -3.49, 50.04], [-3.05, -1.35, 48.57], [-0.65, -1.35, 46.8], [-1.83, -3.48, 44.99], [-2.99, -1.34, 43.26], [-0.68, -1.35, 40.32], [-1.86, -3.48, 38.85], [-2.99, -1.33, 37.06], [-7.67, -5.61, 35.27], [-1.73, -3.48, 33.5], [-6.67, -3.49, 59.78], [-7.85, -5.63, 58.33], [-5.42, -5.62, 56.53], [-6.58, -3.48, 54.72], [-4.18, -3.48, 52.98], [-5.43, -5.63, 50.04], [-6.61, -3.48, 48.57], [-4.21, -3.48, 46.8], [-5.39, -5.62, 44.99], [-6.55, -3.48, 43.26], [-4.24, -3.49, 40.32], [-5.43, -5.62, 38.85], [-6.56, -3.49, 37.03], [-4.1, -7.78, 35.26], [-5.27, -5.62, 33.59], [-6.67, -7.76, 59.78], [-7.85, -9.9, 58.33], [-5.42, -9.9, 56.53], [-6.58, -7.76, 54.72], [-4.18, -7.76, 52.98], [-5.43, -9.9, 50.04], [-6.61, -7.76, 48.57], [-4.21, -7.76, 46.8], [-5.39, -9.9, 44.99], [-6.55, -7.76, 43.26], [-4.24, -7.76, 40.32], [-5.43, -9.9, 38.85], [-6.56, -7.74, 37.03], [-0.55, -1.37, 35.28], [-5.28, -9.9, 33.55], [-3.1, -5.63, 59.78], [-4.29, -7.76, 58.33], [-8.99, -7.76, 56.53], [-3.01, -5.62, 54.72], [-7.74, -5.62, 52.98], [-8.99, -7.76, 50.04], [-3.05, -5.62, 48.57], [-7.78, -5.62, 46.8], [-8.95, -7.76, 44.99], [-2.99, -5.62, 43.26], [-7.81, -5.63, 40.32], [-8.99, -7.76, 38.85], [-2.99, -5.63, 37.06], [-7.67, -9.87, 35.27], [-8.85, -7.75, 33.53], [-10.23, -9.9, 59.78], [-0.72, -1.35, 58.33], [-5.42, -1.34, 56.53], [-10.14, -9.9, 54.72], [-7.74, -9.9, 52.98], [-5.43, -1.35, 50.04], [-10.18, -9.9, 48.57], [-7.78, -9.9, 46.8], [-5.39, -1.35, 44.99], [-10.11, -9.9, 43.26], [-7.81, -9.9, 40.32], [-5.43, -1.35, 38.85], [-10.12, -9.92, 37.04], [-4.09, -3.48, 35.27], [-5.27, -1.34, 33.59]], "relaxed_positions_A": [[-7.13, -7.12, 7.42], [-5.35, -5.34, 7.66], [-5.34, -5.34, 9.49], [-5.34, -5.35, 11.31], [-7.13, -7.13, 11.51], [-5.34, -5.34, 13.68], [-3.56, -3.56, 13.89], [-7.13, -7.13, 15.72], [-7.13, -7.13, 17.54], [-5.34, -5.34, 17.76], [-7.13, -7.13, 19.94], [-5.34, -5.34, 20.16], [-5.34, -5.34, 21.98], [-5.34, -5.34, 23.81], [-7.13, -7.13, 24.02], [-5.35, -5.35, 26.21], [-3.56, -3.57, 26.39], [-7.14, -7.13, 28.22], [-7.14, -7.14, 30.03], [-5.35, -5.35, 30.33], [-7.13, -3.56, 7.42], [-5.35, -1.78, 7.66], [-5.34, -1.78, 9.49], [-5.34, -1.78, 11.31], [-7.13, -3.56, 11.51], [-5.34, -1.78, 13.68], [-3.56, 0.0, 13.89], [-7.13, -3.56, 15.72], [-7.13, -3.56, 17.54], [-5.34, -1.78, 17.76], [-7.13, -3.56, 19.94], [-5.34, -1.78, 20.16], [-5.34, -1.78, 21.98], [-5.34, -1.78, 23.81], [-7.13, -3.56, 24.02], [-5.35, -1.78, 26.21], [-7.13, -10.69, 26.4], [-7.14, -3.57, 28.22], [-7.14, -3.58, 30.03], [-5.35, -1.8, 30.33], [-3.56, -7.12, 7.42], [-1.78, -5.34, 7.66], [-8.91, -5.34, 9.49], [-8.91, -5.35, 11.31], [-3.56, -7.13, 11.51], [-8.91, -5.34, 13.68], [-7.13, -3.56, 13.89], [-3.56, -7.13, 15.72], [-3.56, -7.13, 17.54], [-8.91, -5.34, 17.76], [-3.56, -7.13, 19.94], [-1.78, -5.34, 20.16], [-1.78, -5.34, 21.98], [-8.91, -5.34, 23.81], [-3.56, -7.13, 24.02], [-1.78, -5.35, 26.21], [-7.13, -3.56, 26.4], [-3.56, -7.13, 28.22], [-3.57, -7.14, 30.03], [-8.92, -5.36, 30.43], [-3.56, -3.56, 7.42], [-1.78, -1.78, 7.66], [-1.78, -1.78, 9.49], [-1.78, -1.78, 11.31], [-3.56, -3.56, 11.51], [-1.78, -1.78, 13.68], [0.0, 0.0, 13.89], [-3.56, -3.56, 15.72], [-3.56, -3.56, 17.54], [-1.78, -1.78, 17.76], [-3.56, -3.56, 19.94], [-1.78, -1.78, 20.16], [-1.78, -1.78, 21.98], [-1.78, -1.78, 23.81], [-3.56, -3.56, 24.02], [-1.78, -1.78, 26.21], [-3.56, -10.69, 26.4], [-3.55, -3.57, 28.22], [-3.56, -3.58, 30.03], [-1.79, -1.79, 30.42], [-7.13, -10.69, 7.42], [-5.35, -8.91, 7.66], [-5.34, -8.91, 9.49], [-5.34, -8.91, 11.31], [-3.56, -0.0, 11.51], [-5.34, -8.91, 13.68], [-3.56, -7.13, 13.89], [-3.56, 0.0, 15.72], [-7.13, -10.69, 17.54], [-5.34, -8.91, 17.76], [-3.56, 0.0, 19.94], [-5.34, -8.91, 20.16], [-5.34, -8.91, 21.98], [-5.34, -8.91, 23.81], [-7.13, -10.69, 24.02], [-5.35, -8.91, 26.21], [-3.56, -7.13, 26.39], [-3.56, -0.01, 28.22], [-3.57, -0.01, 30.03], [-5.35, -8.91, 30.36], [-10.69, -10.69, 7.42], [-8.91, -8.91, 7.66], [-8.91, -8.91, 9.49], [-8.91, -8.91, 11.31], [-7.13, -0.0, 11.51], [-8.91, -8.91, 13.68], [-7.13, -7.13, 13.89], [-7.13, 0.0, 15.72], [-10.69, -10.69, 17.54], [-8.91, -8.91, 17.76], [-7.13, 0.0, 19.94], [-8.91, -8.91, 20.16], [-8.91, -8.91, 21.98], [-8.91, -8.91, 23.81], [-10.69, -10.69, 24.02], [-8.91, -8.91, 26.21], [-7.13, -7.13, 26.4], [-0.01, -0.01, 28.22], [-7.13, -0.01, 30.03], [-8.92, -8.93, 30.38], [-3.09, -1.35, 59.78], [-4.27, -3.49, 58.32], [-1.84, -3.48, 56.52], [-3.0, -1.34, 54.71], [-0.59, -1.34, 52.98], [-1.85, -3.49, 50.04], [-3.03, -1.34, 48.57], [-0.63, -1.35, 46.8], [-1.81, -3.48, 44.99], [-2.97, -1.34, 43.25], [-0.66, -1.35, 40.31], [-1.84, -3.48, 38.84], [-2.97, -1.33, 37.02], [-7.66, -5.61, 35.32], [-1.73, -3.48, 33.5], [-6.65, -3.49, 59.78], [-7.83, -5.62, 58.32], [-5.4, -5.62, 56.52], [-6.56, -3.48, 54.71], [-4.16, -3.48, 52.98], [-5.41, -5.62, 50.04], [-6.6, -3.48, 48.57], [-4.19, -3.48, 46.8], [-5.37, -5.62, 44.99], [-6.53, -3.48, 43.25], [-4.22, -3.49, 40.31], [-5.41, -5.62, 38.84], [-6.55, -3.49, 36.99], [-4.08, -7.79, 35.28], [-5.28, -5.62, 33.57], [-6.65, -7.76, 59.78], [-7.83, -9.9, 58.32], [-5.4, -9.89, 56.52], [-6.56, -7.76, 54.71], [-4.16, -7.76, 52.98], [-5.41, -9.9, 50.04], [-6.6, -7.76, 48.57], [-4.19, -7.76, 46.8], [-5.37, -9.9, 44.99], [-6.53, -7.76, 43.25], [-4.22, -7.76, 40.31], [-5.41, -9.9, 38.84], [-6.55, -7.74, 37.0], [-0.53, -1.37, 35.32], [-5.29, -9.9, 33.53], [-3.09, -5.62, 59.78], [-4.27, -7.76, 58.32], [-8.97, -7.76, 56.52], [-3.0, -5.62, 54.71], [-7.72, -5.62, 52.98], [-8.98, -7.76, 50.04], [-3.03, -5.62, 48.57], [-7.76, -5.62, 46.8], [-8.93, -7.76, 44.99], [-2.97, -5.62, 43.25], [-7.79, -5.62, 40.31], [-8.97, -7.76, 38.84], [-2.97, -5.63, 37.02], [-7.65, -9.87, 35.29], [-8.85, -7.75, 33.52], [-10.21, -9.9, 59.78], [-0.71, -1.35, 58.32], [-5.4, -1.34, 56.52], [-10.12, -9.9, 54.71], [-7.72, -9.89, 52.98], [-5.41, -1.35, 50.04], [-10.16, -9.9, 48.57], [-7.76, -9.9, 46.8], [-5.37, -1.34, 44.99], [-10.1, -9.89, 43.25], [-7.79, -9.9, 40.31], [-5.41, -1.34, 38.84], [-10.11, -9.91, 37.0], [-4.08, -3.48, 35.27], [-5.28, -1.33, 33.56]], "largest_force_eV_per_A": 0.01}, "notes_on_the_results": {"warnings": ["The slab of Sb₂TeSe₂ carries a field, by which its levels are put 0.80 eV lower at the interface than in its middle. The values are less sure for that.", "Alone, the slab of Sb₂TeSe₂ has states deep in its gap, as a face that isn't fully reconstructed does. Its bare levels, the dipole and the work may therefore be far from a real surface's, and so may the line-up where the crystals hardly bond.", "Spin–orbit coupling may close or invert Sb₂TeSe₂'s gap, so its edges may be out by a few tenths of an eV.", "In r²SCAN's narrower gaps the two crystals' bands overlap, so charge that passes between them may make the offsets too small.", "The comparison with measurements had no search of the whole zone, and took every spin–orbit shift from r²SCAN, so it doesn't test how the edges of Sb₂TeSe₂ are found here."]}, "run_times": ["structure search with the learned potential PET-MAD and D3 (195 atoms): 272 s on 16 vCPUs (AMD EPYC).", "r²SCAN+rVV10 potentials and edges of a bulk crystal in our DFT code, 2 runs (5 atoms): 6 to 7 s each on 16 vCPUs (AMD EPYC, Intel Xeon).", "HSE06 band edges of a bulk crystal in our DFT code, 2 runs (5 atoms): 6 to 21 s each on 16 vCPUs (AMD EPYC, Intel Xeon).", "r²SCAN+rVV10 relaxation of a slab in our DFT code, 3 runs (75 to 195 atoms): 153 to 2,350 s each on 16 vCPUs (AMD EPYC, Intel Xeon).", "r²SCAN+rVV10 single point of a slab in our DFT code, 3 runs (75 to 195 atoms): 52 to 972 s each on 16 vCPUs (AMD EPYC, Intel Xeon).", "HSE06 band edges of Ca₂ZnN₂, at listed points and over the zone, in our DFT code (5 atoms): 12 s on 16 vCPUs (AMD EPYC).", "HSE06 band edges of Sb₂TeSe₂, at listed points and over the zone, in our DFT code (5 atoms): 22 s on 16 vCPUs (Intel Xeon).", "HSE06 band edges of Sb₂TeSe₂ over the zone, without and with spin–orbit coupling, each started from r²SCAN, in our DFT code (5 atoms): 251 s on 16 vCPUs (Intel Xeon)."]}